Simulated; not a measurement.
{"formula": "Pb(HF)2(AsF6)2", "space_group": "P-1", "property": "Bader charges", "method": {"name": "r²SCAN+rVV10, with Bader's analysis of the density", "program": "our DFT code", "known_error": "In our tests on over 100 crystals, our DFT code's and VASP's mean charges of an element differed by 0.01 e in the median, and by about 0.3 e at most, in perchlorates, where our DFT code's match a calculation with all the electrons."}, "notes": ["Sites are numbered by element in the order of the structure's list, and are given only where an element's atoms differ by 0.05 e or more.", "A Bader charge is not an oxidation state: in a salt it's usually smaller, and in an alloy it also counts how the atoms share the space.", "Our own script averages the atoms' charges, and gives any maximum of the density on a bond between two like atoms of a non-metal or metalloid to those atoms.", "The values leave out spin–orbit coupling.", "The remaining notes are on the crystal's structure and ground state.", "Without spin–orbit coupling, the gap in r²SCAN+rVV10 of a halide of Tl or Pb is typically about 10% too narrow.", "With spin–orbit coupling a gap in r²SCAN+rVV10 is usually too narrow, so it needn't be nearer the real one than the gap without."], "caution": "The crystal's structure or ground state is in some doubt; see the notes after the results.", "structure": {"cell": {"a": 4.939, "b": 7.298, "c": 7.568, "alpha": 94.89, "beta": 78.79, "gamma": 76.38}, "sites": [["Pb", "1a", 0, 0, 0], ["As", "2i", 0.3822, 0.3241, 0.259], ["H", "2i", 0.0927, 0.3516, 0.799], ["F", "2i", 0.0797, 0.4268, 0.1764], ["F", "2i", 0.1783, 0.3158, 0.4648], ["F", "2i", 0.1826, 0.2227, 0.8054], ["F", "2i", 0.3403, 0.0969, 0.1784], ["F", "2i", 0.3055, 0.7997, 0.6835], ["F", "2i", 0.4059, 0.6891, 0.9614], ["F", "2i", 0.4322, 0.5413, 0.3203]], "relaxed_in": "r²SCAN+rVV10", "starting_structure": "a guess, made by putting other elements into another crystal's structure, and relaxing or resizing it with learned potentials"}, "values": {"mean_charges_e": {"Pb": 1.71, "As": 3.26, "H": 0.76, "F": -0.7}, "charges_of_unlike_sites_e": {"F1": -0.7, "F2": -0.66, "F3": -0.75, "F4": -0.71, "F5": -0.69, "F6": -0.7, "F7": -0.66}, "mean_basin_volumes_Å3": {"Pb": 20.3, "As": 5.1, "H": 1.0, "F": 14.6}}, "ground_state": {"method": "r²SCAN+rVV10", "program": "our DFT code", "energy_above_hull_meV_per_atom": 15, "magnetic_order": "none"}, "notes_on_the_results": {"notes": ["The basins leave out 8% of the cell, where the density is under 0.001 electrons per bohr³.", "The remaining notes are on the crystal's structure and ground state.", "The crystal's relaxation moved far from the starting structure."]}, "run_times": {"this_property": ["Our DFT code, r²SCAN+rVV10 single point with Bader charges (19 atoms, 168 k-points): 17 s on 16 vCPUs (AMD EPYC)."]}}